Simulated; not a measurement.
{"film": "amorphous In–Ga–Zn oxide (In:Ga:Zn = 3:1:1)", "defect": "one H in an oxygen vacancy", "series": "Single H atoms in oxygen vacancies in amorphous In–Ga–Zn oxide (In:Ga:Zn = 3:1:1), from site to site", "method": "Plane-wave PAW DFT in our DFT code, at the one k-point (¼, ¼, ¼) and at the film's own fixed lattice. r²SCAN found the structures, with the middle of a smooth cutoff at 330 eV in the searches and then at 540 eV. HSE06, DD-PBE0 and HISS are single points at those structures, at 510 eV. DD-PBE0 has 1/ε∞ = 0.26 of exact exchange, by the film's calculated ε∞, and HISS is a double range-separated hybrid. An even number of electrons was relaxed without spin, and then tested for a lower magnetic state in r²SCAN, but in the hybrids only at saddles with a narrow gap. \"HSE06, relaxed\" is no single point, but has each structure converged again in HSE06. At each charge DFT relaxed starting structures about the site, and for a full shell that stayed there a learned potential proposed more. The lowest form at the site was taken, which needn't be the lowest in the cell. Where hops were searched, it then settled, step by step, into any lower minimum that it reaches with its electrons kept, either over less than 0.2 eV or, if that minimum is no hop away, by a way no higher than its lowest hop. Values are for the settled form unless they say otherwise. Only forms with the H on metal were searched, and a hydroxyl beside trapped electrons may lie lower. Further electrons count as the defect's if a metal within 4.2 Å of the H has a good share of them, so their trap may be a new bond beside it. Some starts at −1 moved metals or an O by 1 to 3 Å to make room for one, and how fast such a form arises is unknown. The learned potential followed up only the first round of those starts, and only where that gave a new or lower form. A hop moves an O or H by over 1.5 Å to another site, or changes what an H is bonded to. It keeps any trapped electrons at every minimum and saddle on its way, and in r²SCAN has a barrier back of at least 0.15 eV. Its barrier is r²SCAN's highest saddle over the start, with no zero-point energy or correction for images. Where it has several, those within 0.1 eV of that one were tested too, and some lower ones, as where its prefactor is large. Its rate adds the waiting time over any of them that lengthens the wait by a quarter or more in some method. An untested one may still be the slowest. A rate is along that one way, and counts no time in any minimum but the start. A hop's end may fall further. A single hop may be undone, so these aren't the activation energies of diffusion. Climbing-image nudged elastic bands (NEBs) ran towards the likeliest neighbouring minima. A saddle was sought at each hump, and any that converged was relaxed down both sides, until saddles, or NEBs with no hump, joined the two ends, or a few rounds had run. The lowest hops found are given, with each sort of end in turn. Rates are from harmonic transition-state theory with quantum modes and no thermal expansion, times Skodje and Truhlar's tunnelling factor for a parabolic barrier. A prefactor is one saddle's rate divided by exp(−barrier/kT), so it includes the zero-point energy, which the barrier leaves out. Every method's rate has r²SCAN's prefactor, in which any other mode within 15 cm⁻¹ of zero counts as 15. The modes are the whole cell's, at the lower cutoff. Structures and charges are r²SCAN's. In, Ga and Zn count as bonded to O within 2.65, 2.35 and 2.5 Å, and to H within 2.45, 2.2 and 2.25. A bond to O is broken or made if it passes that by 0.15 Å on both sides. Coordinates are in Å from the O, the vacant site, the H or the middle of two H.", "film's_making": "The film is modelled by 8 cubic, periodic and stoichiometric cells of 168 atoms, with no surface and no hydrogen of their own. A learned potential cooled each from a melt, at 10 K/ps from 1,900 to 700 K, at no pressure. r²SCAN relaxed the cells to zero pressure, though a cube keeps a shear stress of about 1 GPa, and aged them: it put a vacancy (neutral, and +2) or a proton at each O, or a hydride beside each metal atom, relaxed, undid that and relaxed again, and kept any form that was over 0.04 eV lower with no O–O or metal–metal bond. A wider search can still find lower ones. A sputtered or ALD film isn't made so, and its structure may differ.", "known_errors": "At 34 sites r²SCAN's search was repeated with twice the effort and another seed. Of their 50 lowest barriers, 37 stayed within 0.05 eV. The rest moved by a median of 24%, and three several-fold, mostly as the defect began in another form. At the full cutoff and with opposite finite differences, 12 hops' r²SCAN prefactors moved by 0.08 of a decade (root mean square; 20%), but the harmonic approximation itself wasn't tested. Converged again in cells eight times as large, in r²SCAN at the lower cutoff, 61 barriers moved by 0.10 eV (root mean square; 12% of their mean), and most where the defect rearranges the film widely. Nine more had saddles whose filled level lay over r²SCAN's conduction edge or within 0.3 eV of it, and at least four of those ionised. Even with their electrons kept at the defect, the nine fell by 25% on average (17% in HSE06 at those structures), and two by over 75%. At the same structures, 31 r²SCAN barriers differed in VASP by 0.05 eV (root mean square; 6%). Against the RPA at the same structures, 36 barriers of defects with H were on average 12% lower in r²SCAN, and 7 to 8% in HSE06 and DD-PBE0, while HISS's scattered by 12%. For 24 of bare vacancies, the root mean square difference was 5% in HSE06 and DD-PBE0, 10% in r²SCAN and 14% in HISS.", "lab_check": "We found no measured barrier or rate that is known to be this defect's, so these values are unchecked. Models of films' anneals and transistors' drift that were built on like calculations have missed their tests against measurements.", "cell": {"atoms": "In42 Ga14 Zn14 O98", "side_Å": 13.0, "film's_density_g/cm³": 6.27}, "site": "cell 3, site 136 (In3Ga), an O that was chosen at random, apart from its cell's others", "charges": [{"charge": "+1", "start": {"vacant_O_site_in_the_perfect_film": {"its_metals_(and_how_many_O_each_has)": "Ga at 1.87 Å (5 O), In at 2.18 Å (5 O), In at 2.25 Å (6 O), In at 2.30 Å (5 O)", "Bader_charge_e": -1.31, "electron's_potential_energy_over_the_mean_at_O_eV": -0.34}, "hydrogen_is": "H on metal", "hydrogen": [{"nearest_O_Å": 2.525, "its_metals": "Ga at 1.67 Å (4 O), In at 2.06 Å (5 O)", "Bader_charge_e": -0.49}]}, "search": "36 relaxations at neighbouring places, 30 NEBs and 44 saddles", "ionising": "It can give electrons to the conduction band, as it becomes a hydroxyl. In r²SCAN the lowest such way found has its top 1.67 eV over the start. That is only an upper bound, and has no rate, since the band lies well over its true edge at this k-point.", "hops": [{"hop": "from H on metal to a hydroxyl", "saddles_on_the_way": 1, "H_moves_Å": [1.92], "film's_change": {"furthest_move": "In by 0.51 Å", "move_over_0.5_Å": "2 In", "bonds_broken": "1 In–O and 1 Ga–O", "bonds_made": "2 In–O and 1 Zn–O"}, "saddle": {"its_unstable_mode_moves_most": "H", "hydrogen": [{"nearest_O_Å": 1.448, "next_O_Å": 2.57, "between_those_O_Å": 3.09, "nearest_O's_metals": "Zn at 2.03 Å (4 O), In at 2.13 Å (5 O), In at 2.18 Å (6 O)", "its_metals": "Ga at 1.64 Å (3 O)", "Bader_charge_e": -0.03}], "atoms_within_3.5_Å_of_the_moving_H_xyz": "H 0.00 0.00 0.00; O -0.63 -0.07 1.30; Ga 1.64 0.06 0.09; In -2.50 0.06 0.18; O -1.80 -1.33 -1.27; In 0.14 -1.15 -2.39; O 1.90 -1.42 1.22; O -1.77 2.00 -0.47; O 1.89 1.60 1.22; Zn 0.15 1.48 2.34; In 0.09 -1.73 2.44; O 0.39 -2.84 -1.20; In 0.05 3.09 -0.97; O 3.23 0.27 -0.77", "imaginary_wavenumber_cm⁻¹": 1262}, "end": {"hydrogen_is": "a hydroxyl", "hydrogen": [{"nearest_O_Å": 0.983, "next_O_Å": 2.58, "between_those_O_Å": 3.05, "nearest_O's_metals": "Zn at 2.11 Å (4 O), In at 2.17 Å (5 O), In at 2.32 Å (6 O)", "Bader_charge_e": 0.5}], "trapped_electrons": {"of_the_highest_filled_level": "Ga with 3 O has 23% (and gains 0.83 e), In with 5 O has 10% (and gains 0.31 e)", "closest_of_those_metals": "Ga–In at 2.84 Å, against 3.46 in the perfect film"}}, "end_over_the_start_eV": {"r²SCAN": 0.78, "HSE06": 0.75, "DD-PBE0": 0.77, "HISS": 0.95, "HSE06, relaxed": 0.75}, "barrier_eV": {"r²SCAN": 1.6, "HSE06": 1.71, "DD-PBE0": 1.73, "HISS": 1.94, "HSE06, relaxed": 1.7}, "barrier's_range_across_methods": {"eV": 0.35, "percent_of_their_mean": 20}, "repeats": [{"method": "Exact exchange with RPA correlation in our DFT code, on r²SCAN's orbitals, with a screening cutoff of 200 eV and at the same k-point and structures. The program warns of so coarse a mesh, but in one InGaZnO₄ cell a 2×2×2 one moved a level and two barriers by under 0.01 eV (about 1% of a barrier).", "barrier_eV": 1.82}], "zero-point_change_eV": -0.07, "rates": {"100 °C": {"prefactor_THz": 880.0, "log10_of_the_rate_per_second": {"r²SCAN": -6.7, "HSE06": -8.1, "DD-PBE0": -8.4, "HISS": -11.3, "HSE06, relaxed": -8.1}, "range_in_decades": 4.7, "H's_rate_over_D's": 3.2}, "250 °C": {"prefactor_THz": 340.0, "log10_of_the_rate_per_second": {"r²SCAN": -0.9, "HSE06": -1.9, "DD-PBE0": -2.2, "HISS": -4.2, "HSE06, relaxed": -1.9}, "range_in_decades": 3.3, "H's_rate_over_D's": 1.9}, "400 °C": {"prefactor_THz": 240.0, "log10_of_the_rate_per_second": {"r²SCAN": 2.4, "HSE06": 1.6, "DD-PBE0": 1.4, "HISS": -0.2, "HSE06, relaxed": 1.6}, "range_in_decades": 2.6, "H's_rate_over_D's": 1.7}}}, {"hop": "from H on metal to a hydroxyl", "saddles_on_the_way": 1, "H_moves_Å": [2.63], "film's_change": {"furthest_move": "In by 0.57 Å", "move_over_0.5_Å": "1 In", "bonds_broken": "1 In–O"}, "saddle": {"its_unstable_mode_moves_most": "H", "hydrogen": [{"nearest_O_Å": 1.405, "next_O_Å": 2.29, "between_those_O_Å": 2.8, "nearest_O's_metals": "Ga at 1.87 Å (4 O), In at 2.23 Å (6 O), In at 2.57 Å (5 O)", "its_metals": "Ga at 1.88 Å (4 O), In at 2.01 Å (5 O)", "Bader_charge_e": -0.05}], "atoms_within_3.5_Å_of_the_moving_H_xyz": "H 0.00 0.00 0.00; O 0.77 -0.30 -1.14; Ga -0.25 0.59 1.77; In -1.76 -0.61 -0.75; O 1.66 1.11 1.11; In 1.45 1.80 -0.85; O -1.44 -2.35 0.37; O 0.16 -0.93 2.77; Ga 1.91 -1.59 -1.86; O 0.21 2.46 -2.32; Ga 3.29 0.28 1.02; O -2.77 0.92 -1.91", "imaginary_wavenumber_cm⁻¹": 1393}, "end": {"hydrogen_is": "a hydroxyl", "hydrogen": [{"nearest_O_Å": 0.992, "next_O_Å": 1.65, "between_those_O_Å": 2.61, "nearest_O's_metals": "Ga at 1.86 Å (4 O), In at 2.44 Å (5 O)", "Bader_charge_e": 0.61}], "trapped_electrons": {"of_the_highest_filled_level": "Ga with 4 O has 20% (and gains 0.62 e), In with 5 O has 13% (and gains 0.37 e)", "closest_of_those_metals": "Ga–In at 2.90 Å, against 3.46 in the perfect film"}}, "end_over_the_start_eV": {"r²SCAN": -0.09, "HSE06": -0.17, "DD-PBE0": -0.14, "HISS": 0.02, "HSE06, relaxed": -0.18}, "barrier_eV": {"r²SCAN": 1.64, "HSE06": 1.61, "DD-PBE0": 1.63, "HISS": 1.73, "HSE06, relaxed": 1.6}, "barrier's_range_across_methods": {"eV": 0.12, "percent_of_their_mean": 8}, "zero-point_change_eV": -0.05, "rates": {"100 °C": {"prefactor_THz": 460.0, "log10_of_the_rate_per_second": {"r²SCAN": -7.5, "HSE06": -7.1, "DD-PBE0": -7.3, "HISS": -8.7, "HSE06, relaxed": -7.0}, "range_in_decades": 1.7, "H's_rate_over_D's": 5.2}, "250 °C": {"prefactor_THz": 130.0, "log10_of_the_rate_per_second": {"r²SCAN": -1.7, "HSE06": -1.4, "DD-PBE0": -1.6, "HISS": -2.5, "HSE06, relaxed": -1.3}, "range_in_decades": 1.2, "H's_rate_over_D's": 2.3}, "400 °C": {"prefactor_THz": 88.0, "log10_of_the_rate_per_second": {"r²SCAN": 1.7, "HSE06": 1.9, "DD-PBE0": 1.8, "HISS": 1.0, "HSE06, relaxed": 1.9}, "range_in_decades": 0.9, "H's_rate_over_D's": 1.8}}}, {"hop": "H moves among the metals", "saddles_on_the_way": 1, "H_moves_Å": [4.91], "film's_change": {"furthest_move": "O by 0.65 Å", "move_over_0.5_Å": "1 O", "bonds_broken": "1 In–O", "bonds_made": "2 In–O"}, "saddle": {"its_unstable_mode_moves_most": "H", "hydrogen": [{"nearest_O_Å": 2.182, "its_metals": "In at 1.88 Å (4 O), In at 2.00 Å (4 O)", "Bader_charge_e": -0.4}], "atoms_within_3.5_Å_of_the_moving_H_xyz": "H 0.00 0.00 0.00; In -1.55 0.92 0.55; In 0.17 -1.61 1.17; O 1.35 1.69 -0.27; Ga 2.32 0.21 -0.54; O -1.23 -0.43 2.14; O -2.44 -0.10 -1.02; O 2.24 -1.33 0.67; O -0.63 -2.55 -0.55; Ga -1.78 -1.67 -1.66; O 2.20 -0.48 -2.24; Ga 1.11 -1.78 -2.80", "imaginary_wavenumber_cm⁻¹": 90}, "end": {"hydrogen_is": "H on metal", "hydrogen": [{"nearest_O_Å": 2.409, "its_metals": "Ga at 1.75 Å (4 O), Ga at 2.05 Å (4 O), In at 2.40 Å (4 O)", "Bader_charge_e": -0.52}]}, "end_over_the_start_eV": {"r²SCAN": 2.01, "HSE06": 2.01, "DD-PBE0": 2.03, "HISS": 2.2, "HSE06, relaxed": 2.0}, "barrier_eV": {"r²SCAN": 2.63, "HSE06": 2.65, "DD-PBE0": 2.66, "HISS": 2.78, "HSE06, relaxed": 2.65}, "barrier's_range_across_methods": {"eV": 0.15, "percent_of_their_mean": 5}, "zero-point_change_eV": -0.01, "rates": {"100 °C": {"prefactor_THz": 7.5, "log10_of_the_rate_per_second": {"r²SCAN": -22.7, "HSE06": -22.9, "DD-PBE0": -23.1, "HISS": -24.7, "HSE06, relaxed": -22.9}, "range_in_decades": 2.0, "H's_rate_over_D's": 1.1}, "250 °C": {"prefactor_THz": 7.2, "log10_of_the_rate_per_second": {"r²SCAN": -12.5, "HSE06": -12.7, "DD-PBE0": -12.8, "HISS": -13.9, "HSE06, relaxed": -12.7}, "range_in_decades": 1.4, "H's_rate_over_D's": 1.1}, "400 °C": {"prefactor_THz": 7.0, "log10_of_the_rate_per_second": {"r²SCAN": -6.9, "HSE06": -7.0, "DD-PBE0": -7.1, "HISS": -8.0, "HSE06, relaxed": -7.0}, "range_in_decades": 1.1, "H's_rate_over_D's": 1.1}}}]}], "note_on_the_runs": "A run of rough relaxations has up to four, with the time of all and the steps of the longest.", "run_times": ["rough r²SCAN relaxations of a search, in our DFT code, 9 runs (168 atoms): 343 to 716 s each on 8 vCPUs (AMD EPYC).", "rough r²SCAN bands, with their saddles and descents, in our DFT code, 30 runs (168 atoms): 166 to 2,833 s each on 8 vCPUs (AMD EPYC, Intel Xeon).", "r²SCAN saddle search and single point, in our DFT code, 4 runs (168 atoms): 321 to 389 s each on 8 vCPUs (AMD EPYC).", "single points in HSE06, DD-PBE0, HISS, with the search for lower states, in our DFT code, 6 runs (168 atoms): 38 to 92 s each on one H200.", "HSE06 saddle search and single point, in our DFT code, 3 runs (168 atoms): 28 to 42 s each on one H200.", "r²SCAN relaxation and single point, in our DFT code, 3 runs (168 atoms): 267 to 308 s each on 8 vCPUs (AMD EPYC).", "HSE06 relaxation and single point, in our DFT code, 3 runs (168 atoms): 21 to 31 s each on one H200.", "the whole cell's rough r²SCAN force constants, by finite differences, in our DFT code, 4 runs (168 atoms): 171 to 180 s each on one H200.", "single point with r²SCAN, then the RPA, in our DFT code, 2 runs (168 atoms): 88 to 89 s each on one H200."]}